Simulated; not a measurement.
{"formula": "BaLaPt2Sb2", "space_group": "P-3m1", "property": "plasma frequency and Fermi velocity", "method": {"name": "r²SCAN+rVV10", "program": "The DFT code and BoltzTraP2 26.3.1", "known_error": "In our tests on 28 metals, its plasma frequencies missed the measured ones by 13% in the median and were mostly too high, most of all in the magnets Fe and FeSn, at 1.7 and 2.6 times the measured."}, "notes": ["BoltzTraP2 interpolated the bands from 396 irreducible k-points. The sums over the Fermi surface are at 300 K, without spin–orbit coupling. The plasma frequency is Drude's, unscreened. All electrons are taken to have one mean free path λ, which isn't calculated. Correlations that make electrons heavier are left out."], "values": {"plasma_frequency_eV": 3.37, "rms_fermi_velocity_1e5_m_per_s": 6.95, "resistivity_times_mean_free_path_1e-16_ohm_m2": 31.2, "lowest_plasma_frequency_eV": 0.44, "highest_plasma_frequency_eV": 4.12, "resistivity_times_mean_free_path_along_best_axis_1e-16_ohm_m2": 21.0, "resistivity_times_mean_free_path_along_worst_axis_1e-16_ohm_m2": null}, "structure": {"cell": {"a": 4.551, "c": 9.153}, "sites": [["Ba", "1a", 0, 0, 0], ["La", "1b", 0, 0, 0.5], ["Pt", "2d", "1/3", "2/3", 0.2864], ["Sb", "2d", "1/3", "2/3", 0.7419]], "relaxed_in": "r²SCAN+rVV10", "starting_structure": "a guess, made by putting other elements into another crystal's structure, and relaxing or resizing it with learned potentials"}, "ground_state": {"method": "r²SCAN+rVV10", "program": "dft", "energy_above_hull_meV_per_atom": 0, "magnetic_order": "none"}, "notes_on_the_results": {"notes": ["The plasma frequency is 4.12 eV in the ab plane and 0.44 along c, with a root mean square of 3.37. On their own k-mesh, these sums have 0.25 states per eV and atom at the Fermi level.", "The resistivity times λ is 21.0 × 10⁻¹⁶ Ω m² in the ab plane and 1500 along c, with a harmonic mean of 31.2. A product of over 999 isn't given as a value, since it is only rough, and the k-mesh's noise can make it far too low.", "The remaining notes are on the crystal's structure and ground state.", "Spin–orbit coupling takes the ground state's density of states at the Fermi level from 0.26 to 0.35 per eV per atom."]}, "run_times": {"this_property": ["r²SCAN+rVV10 single point with band energies (6 atoms, 375 k-points, bands at 58 k-points): 16 s on 4 vCPUs (AMD EPYC).", "r²SCAN+rVV10 single point with band energies, 4 runs (6 atoms, 375 k-points): from 10 s to 13 s (both of those: bands at 320 k-points) on 16 vCPUs (AMD EPYC), summing to 46 s.", "BoltzTraP2, band interpolation and Boltzmann transport, 3 runs (6 atoms, 5 bands): from 4 s (58 irreducible k-points) to 5 s (396 irreducible k-points) on 4 vCPUs (AMD EPYC), summing to 14 s.", "Together these used 14 vCPU-minutes."]}}